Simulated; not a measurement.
{"series": "Solutes and the host's own atoms diffusing along the coherent interface of Rh(111) with Ru(0001)", "what_changes": "the moving element", "about": "These values are gathered from the members' own records, and the series may have further members that aren't given here. A pair of members is compared in the methods that have both. The methods disagree on it if two put it in opposite orders, each by more than any stated margin, and it's otherwise too close to tell if one is within that margin. Signs are counted likewise. A percentage is null where the mean size is within the margin. Agreement between methods doesn't show that they're right.", "quantities": [{"quantity": "activation energy in the easiest direction, in eV", "methods_and_checks": ["r²SCAN forms and saddles in the DFT code, from a learned potential's search, with the other methods as single points on those structures, scaled to their own lattices. They're at 0 K, with one defect in a small periodic cell. Each activation energy counts from the lowest state in its own cell, so an interface that binds the mover can have a higher one than the crystal and still carry more. H, B, C, N and O were made to travel only as interstitials. Guests weren't tried inside the liner or cap. This sort missed its lab check, of activation energies along wires' interfaces. Differences between liners or caps were off by 0.39 eV, or 128% of their measured size. Real liners and caps are often amorphous, and ours are crystals."], "members": [{"member": "H", "r²SCAN": 0.35, "PBEsol": 0.46, "RPBE": 0.34}, {"member": "B", "r²SCAN": 2.08, "PBEsol": 2.24, "RPBE": 1.95}, {"member": "C", "r²SCAN": 1.55, "PBEsol": 1.76, "RPBE": 1.47}, {"member": "N", "r²SCAN": 1.23, "PBEsol": 1.39, "RPBE": 1.11}, {"member": "O", "r²SCAN": 1.54, "PBEsol": 1.55, "RPBE": 1.41}, {"member": "Si", "r²SCAN": 2.64, "PBEsol": 3.04, "RPBE": 2.42}, {"member": "P", "r²SCAN": 1.93, "PBEsol": 2.34, "RPBE": 1.78}, {"member": "Cl", "r²SCAN": 2.65, "PBEsol": 3.08, "RPBE": 2.52}, {"member": "Rh's own atoms", "r²SCAN": 3.64, "PBEsol": 4.0, "RPBE": 3.38}], "agreement": {"margin": 0.05, "all methods": {"on_each_member's_sign": {"agree": 9, "disagree": 0}, "on_each_pair's_order": {"agree": 33, "disagree": 1, "too_close_to_tell": 2}}, "PBEsol against r²SCAN": {"on_each_member's_sign": {"agree": 9, "disagree": 0}, "on_each_pair's_order": {"agree": 33, "disagree": 1, "too_close_to_tell": 2}, "mean_difference": 0.25, "mean_absolute_difference_as_percent_of_the_mean_size": 12.8, "mean_absolute_difference_in_changes_between_members_as_percent_of_their_mean_size": 16.2}, "RPBE against r²SCAN": {"on_each_member's_sign": {"agree": 9, "disagree": 0}, "on_each_pair's_order": {"agree": 34, "disagree": 0, "too_close_to_tell": 2}, "mean_difference": -0.137, "mean_absolute_difference_as_percent_of_the_mean_size": 7.0, "mean_absolute_difference_in_changes_between_members_as_percent_of_their_mean_size": 7.3}}}, {"quantity": "segregation energy of the lowest state, in eV (negative where it's bound)", "methods_and_checks": ["r²SCAN forms and saddles in the DFT code, from a learned potential's search, with the other methods as single points on those structures, scaled to their own lattices. They're at 0 K, with one defect in a small periodic cell. Each activation energy counts from the lowest state in its own cell, so an interface that binds the mover can have a higher one than the crystal and still carry more. H, B, C, N and O were made to travel only as interstitials. Guests weren't tried inside the liner or cap. This sort missed its lab check, of activation energies along wires' interfaces. Differences between liners or caps were off by 0.39 eV, or 128% of their measured size. Real liners and caps are often amorphous, and ours are crystals."], "members": [{"member": "H", "r²SCAN": -0.04, "PBEsol": -0.04, "RPBE": -0.04}, {"member": "B", "r²SCAN": -0.07, "PBEsol": -0.07, "RPBE": -0.08}, {"member": "C", "r²SCAN": -0.07, "PBEsol": -0.05, "RPBE": -0.08}, {"member": "N", "r²SCAN": -0.14, "PBEsol": -0.11, "RPBE": -0.13}, {"member": "O", "r²SCAN": -0.22, "PBEsol": -0.25, "RPBE": -0.31}, {"member": "Si", "r²SCAN": 0.05, "PBEsol": 0.03, "RPBE": 0.04}, {"member": "P", "r²SCAN": -0.03, "PBEsol": -0.01, "RPBE": -0.04}, {"member": "Cl", "r²SCAN": -0.12, "PBEsol": -0.1, "RPBE": -0.13}], "agreement": {"margin": 0.05, "all methods": {"on_each_member's_sign": {"agree": 4, "disagree": 0, "too_close_to_tell": 4}, "on_each_pair's_order": {"agree": 16, "disagree": 0, "too_close_to_tell": 12}}, "PBEsol against r²SCAN": {"on_each_member's_sign": {"agree": 4, "disagree": 0, "too_close_to_tell": 4}, "on_each_pair's_order": {"agree": 17, "disagree": 0, "too_close_to_tell": 11}, "mean_difference": 0.005, "mean_absolute_difference_as_percent_of_the_mean_size": 18.9, "mean_absolute_difference_in_changes_between_members_as_percent_of_their_mean_size": 26.1}, "RPBE against r²SCAN": {"on_each_member's_sign": {"agree": 5, "disagree": 0, "too_close_to_tell": 3}, "on_each_pair's_order": {"agree": 17, "disagree": 0, "too_close_to_tell": 11}, "mean_difference": -0.0163, "mean_absolute_difference_as_percent_of_the_mean_size": 20.3, "mean_absolute_difference_in_changes_between_members_as_percent_of_their_mean_size": 28.0}}}, {"quantity": "activation energy in the easiest direction less the perfect crystal's, in eV", "methods_and_checks": ["r²SCAN forms and saddles in the DFT code, from a learned potential's search, with the other methods as single points on those structures, scaled to their own lattices. They're at 0 K, with one defect in a small periodic cell. Each activation energy counts from the lowest state in its own cell, so an interface that binds the mover can have a higher one than the crystal and still carry more. H, B, C, N and O were made to travel only as interstitials. Guests weren't tried inside the liner or cap. This sort missed its lab check, of activation energies along wires' interfaces. Differences between liners or caps were off by 0.39 eV, or 128% of their measured size. Real liners and caps are often amorphous, and ours are crystals."], "members": [{"member": "H", "r²SCAN": -0.03, "PBEsol": -0.03, "RPBE": -0.03}, {"member": "B", "r²SCAN": -0.09, "PBEsol": -0.06, "RPBE": -0.09}, {"member": "C", "r²SCAN": -0.06, "PBEsol": -0.06, "RPBE": -0.07}, {"member": "N", "r²SCAN": -0.01, "PBEsol": -0.01, "RPBE": -0.03}, {"member": "O", "r²SCAN": 0.01, "PBEsol": 0.07, "RPBE": 0.08}, {"member": "Si", "r²SCAN": -0.22, "PBEsol": -0.2, "RPBE": -0.2}, {"member": "P", "r²SCAN": -0.14, "PBEsol": -0.18, "RPBE": -0.12}, {"member": "Cl", "r²SCAN": -0.08, "PBEsol": -0.09, "RPBE": -0.07}, {"member": "Rh's own atoms", "r²SCAN": -0.07, "PBEsol": -0.08, "RPBE": -0.06}], "agreement": {"margin": 0.05, "all methods": {"on_each_member's_sign": {"agree": 6, "disagree": 0, "too_close_to_tell": 3}, "on_each_pair's_order": {"agree": 15, "disagree": 0, "too_close_to_tell": 21}}, "PBEsol against r²SCAN": {"on_each_member's_sign": {"agree": 6, "disagree": 0, "too_close_to_tell": 3}, "on_each_pair's_order": {"agree": 19, "disagree": 0, "too_close_to_tell": 17}, "mean_difference": 0.00556, "mean_absolute_difference_as_percent_of_the_mean_size": 23.9, "mean_absolute_difference_in_changes_between_members_as_percent_of_their_mean_size": 40.0}, "RPBE against r²SCAN": {"on_each_member's_sign": {"agree": 6, "disagree": 0, "too_close_to_tell": 3}, "on_each_pair's_order": {"agree": 18, "disagree": 0, "too_close_to_tell": 18}, "mean_difference": 0.0111, "mean_absolute_difference_as_percent_of_the_mean_size": 22.5, "mean_absolute_difference_in_changes_between_members_as_percent_of_their_mean_size": 34.5}}}, {"quantity": "activation energy of that mover's dilute flux in the easiest direction less the perfect crystal's, in eV (with the segregation energy counted)", "methods_and_checks": ["r²SCAN forms and saddles in the DFT code, from a learned potential's search, with the other methods as single points on those structures, scaled to their own lattices. They're at 0 K, with one defect in a small periodic cell. Each activation energy counts from the lowest state in its own cell, so an interface that binds the mover can have a higher one than the crystal and still carry more. H, B, C, N and O were made to travel only as interstitials. Guests weren't tried inside the liner or cap. This sort missed its lab check, of activation energies along wires' interfaces. Differences between liners or caps were off by 0.39 eV, or 128% of their measured size. Real liners and caps are often amorphous, and ours are crystals."], "members": [{"member": "H", "r²SCAN": -0.07, "PBEsol": -0.06, "RPBE": -0.08}, {"member": "B", "r²SCAN": -0.16, "PBEsol": -0.13, "RPBE": -0.18}, {"member": "C", "r²SCAN": -0.13, "PBEsol": -0.11, "RPBE": -0.15}, {"member": "N", "r²SCAN": -0.14, "PBEsol": -0.12, "RPBE": -0.16}, {"member": "O", "r²SCAN": -0.21, "PBEsol": -0.18, "RPBE": -0.22}, {"member": "Si", "r²SCAN": -0.17, "PBEsol": -0.17, "RPBE": -0.16}, {"member": "P", "r²SCAN": -0.17, "PBEsol": -0.19, "RPBE": -0.16}, {"member": "Cl", "r²SCAN": -0.2, "PBEsol": -0.19, "RPBE": -0.2}], "agreement": {"margin": 0.05, "all methods": {"on_each_member's_sign": {"agree": 8, "disagree": 0}, "on_each_pair's_order": {"agree": 8, "disagree": 0, "too_close_to_tell": 20}}, "PBEsol against r²SCAN": {"on_each_member's_sign": {"agree": 8, "disagree": 0}, "on_each_pair's_order": {"agree": 10, "disagree": 0, "too_close_to_tell": 18}, "mean_difference": 0.0125, "mean_absolute_difference_as_percent_of_the_mean_size": 11.2, "mean_absolute_difference_in_changes_between_members_as_percent_of_their_mean_size": 37.8}, "RPBE against r²SCAN": {"on_each_member's_sign": {"agree": 8, "disagree": 0}, "on_each_pair's_order": {"agree": 9, "disagree": 0, "too_close_to_tell": 19}, "mean_difference": -0.0075, "mean_absolute_difference_as_percent_of_the_mean_size": 8.0, "mean_absolute_difference_in_changes_between_members_as_percent_of_their_mean_size": 29.4}}}]}